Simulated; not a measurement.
{"formula": "Ba3NbF10", "space_group": "Cmcm", "property": "orbital make-up of the electronic states", "method": {"name": "r²SCAN, with Löwdin's projections of the states", "program": "our DFT code", "known_error": "In our tests on 61 crystals, our DFT code and VASP agreed within 0.05 eV on a centre and 1 point on a share nine times in ten, but another choice of orbitals often changes a share by 10 to 60% of itself, and typically moves a centre by 0.1 eV, or by 0.3 for an early metal's d and 0.7 for a metal's p."}, "notes": ["Our DFT code projects the states on free atoms' orbitals, made orthogonal by Löwdin's method, and our own script averages over energy, so counts and shares are approximate.", "A shell's centre is the mean energy of the middle 80% of its filled states, over all its element's atoms, and its marks are the means around their 10% and 90% points. Its count includes its share of the bonds, so a formally empty shell has one too.", "What a shell has below the lowest energy that is counted, as in the 2s bands of N, O and F, is left out, so its count can be short.", "Energies are from the valence-band top, and states are counted down to −12 eV, or −17 for Ba 5p. A shell may have gaps between its marks, so its centre is a mean and needn't be a level. Weight in a distant band can pull a mark far out, and the centre too.", "The shares of the highest filled and the lowest empty state are means over any states that are degenerate with them. Those within 0.3 eV can differ, since a flatter band nearby can outweigh that state.", "The rest of the states lies in shells that aren't named, such as most elements' outer s, or in no orbital, as between the atoms. Most metals' empty p shells aren't projected on, so their neighbours' counts and shares take in part of that weight.", "The empty d shell of Ba is projected on for the shares, and not for the counts.", "The d shell of Ba is wide enough to take in part of the neighbours' states, so its weight in the filled states can be too high.", "These states are calculated without spin–orbit coupling, which would split Ba 5p.", "The remaining notes are on the crystal's structure and ground state.", "r²SCAN can choose the wrong magnetic order, or give one to a crystal that really has none."], "caution": "The crystal's structure or ground state is in some doubt; see the notes after the results.", "values": {"filled_shells": {"Ba 5p": {"electrons_per_atom": 5.9, "centre_eV": -12.85, "lower_mark_eV": -13.0, "upper_mark_eV": -11.5}, "Nb 4d": {"electrons_per_atom": 2.5, "centre_eV": -5.28, "lower_mark_eV": -7.7, "upper_mark_eV": 0.0}, "F 2p": {"electrons_per_atom": 5.6, "centre_eV": -5.78, "lower_mark_eV": -7.4, "upper_mark_eV": -4.8}}, "shares_within_0.3_eV_of_the_valence_band_top_percent": {"Nb 4d": 79, "F 2p": 16, "Ba 5d": 2, "the rest": 4}, "shares_within_0.3_eV_of_the_conduction_band_bottom_percent": {"Nb 4d": 73, "F 2p": 16, "Ba 5d": 4, "the rest": 7}, "shares_of_the_highest_filled_state_percent": {"Nb 4d": 79, "F 2p": 16, "Ba 5d": 1, "the rest": 3}, "shares_of_the_lowest_empty_state_percent": {"Nb 4d": 70, "F 2p": 14, "Ba 5d": 8, "the rest": 8}, "other_spins_edge_below_the_valence_band_top_eV": 4.52, "other_spins_edge_above_the_conduction_band_bottom_eV": 0.3, "top_and_bottom_have_opposite_spins": false}, "structure": {"cell": {"a": 10.992, "b": 13.168, "c": 6.066}, "sites": [["Ba", "4c", 0, 0.1127, 0.25], ["Ba", "8g", 0.2135, 0.3877, 0.25], ["Nb", "4c", 0, 0.6804, 0.25], ["F", "8e", 0.1387, 0, 0], ["F", "8f", 0, 0.3953, 0.0387], ["F", "8g", 0.1618, 0.5979, 0.25], ["F", "16h", 0.1172, 0.234, 0.5397]], "relaxed_in": "r²SCAN", "starting_structure": "a guess, made by putting other elements into another crystal's structure, and relaxing or resizing it with learned potentials"}, "ground_state": {"method": "r²SCAN", "program": "our DFT code", "energy_above_hull_meV_per_atom": 0, "magnetic_order": "ferromagnetic", "kind_of_order_is_decided_in_this_method": false}, "notes_on_the_results": {"notes": ["The highest energy at which Ba 5p holds most of the states is −12.53 eV, and the next band begins 4.50 eV above that.", "The remaining notes are on the crystal's structure and ground state.", "The magnetic order is undecided, since the lowest states are too close to rank with confidence.", "The gap depends on the order: in r²SCAN and on the same k-points, another state, with opposed spins and no net moment, has a gap that is 0.06 eV wider.", "Without a U, the gap in r²SCAN of a compound with moments on an open d shell can be several times too narrow."]}, "run_times": {"this_property": ["Our DFT code, r²SCAN single point with density of states, 2 runs (28 atoms, 36 k-points, 441-point k-mesh for the density of states, spin-polarised): 79 to 81 s each on 16 vCPUs (AMD EPYC).", "Of these, the runs added for the analysis of the shells (methods run: r²SCAN) used 22 vCPU-minutes.", "Of these, the runs added for the analysis of the band edges (methods run: r²SCAN) used 21 vCPU-minutes.", "A calculation may also rest on runs that weren't added for it."]}}